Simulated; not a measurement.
{"material": "amorphous Ga₁₄As₇Te₇₉", "family": "chalcogenide glasses", "design": {"Ge": 0, "As": 7, "Sb": 0, "Si": 0, "Ga": 14, "chalcogens": {"Te": 100}}, "nominal_atomic_percent": {"Ga": 14, "As": 7, "Te": 79.0}, "method": "One small cell of this glass, which a learned potential quenched from the melt. r²SCAN-D3 in the DFT code relaxed the atoms without spin, in a cell whose volume the potential had set, and HSE06 was run on the result. A gap lies between a cell's highest filled and lowest empty levels at Γ. The gap without tail states leaves about four orbitals per hundred atoms out of each band. The formation energy is from the elements' crystals, with no correction. The quench is many orders of magnitude faster than any real melt's, and the glass has no hydrogen or pores, so a deposited film may be denser or lighter. This composition may crystallise or unmix when it is really melted. In tests r²SCAN-D3 lowered the potential's resting cells by 20 to 75 meV/atom, so the potential's structures are approximate.", "check_against_measurements": "None of these values has been checked against measurements.", "atoms_in_the_cell": {"As": 6, "Ga": 12, "Te": 65}, "shows_crystalline_order": false, "formation_energy_ev_per_atom": -0.037, "r2scan_gap_ev": 0.675, "r2scan_gap_without_tail_states_ev": 1.045, "hse06_gap_ev": 0.996, "hse06_gap_without_tail_states_ev": 1.402, "relaxation": {"converged": true, "steps": 30, "energy_change_ev": -4.687, "largest_force_left_ev_per_angstrom": 0.044}, "structure_from_the_learned_potential": {"cubic_cell_side_angstrom": 14.252, "positions_angstrom": {"As": [[3.826, 3.202, 6.907], [9.641, 12.639, 6.207], [2.343, 9.016, 5.584], [2.627, 3.59, 0.906], [3.451, 13.91, 2.73], [12.014, 12.211, 3.134]], "Ga": [[6.355, 13.09, 9.885], [3.6, 9.968, 1.994], [0.949, 5.306, 12.531], [6.109, 2.675, 1.526], [7.906, 3.897, 7.381], [10.471, 9.068, 6.906], [12.674, 8.121, 10.31], [9.118, 8.722, 3.115], [8.901, 1.411, 13.481], [2.553, 5.617, 4.135], [11.33, 8.486, 14.108], [11.508, 4.682, 12.438]], "Te": [[5.301, 12.609, 6.096], [5.923, 12.973, 12.48], [11.911, 12.91, 0.56], [0.069, 8.86, 8.369], [12.078, 5.965, 0.484], [13.188, 0.706, 9.216], [3.14, 2.407, 10.978], [1.769, 2.807, 8.569], [0.849, 7.599, 3.893], [4.632, 9.001, 4.234], [12.279, 13.235, 11.162], [10.21, 8.555, 9.48], [10.064, 3.879, 8.927], [0.445, 13.205, 7.614], [11.596, 9.222, 2.406], [5.064, 12.113, 1.71], [8.922, 8.764, 13.13], [0.19, 14.05, 0.66], [13.027, 9.565, 12.455], [4.033, 7.848, 9.693], [12.222, 1.787, 2.506], [1.216, 11.375, 9.598], [0.533, 2.976, 13.697], [9.072, 5.366, 0.811], [1.637, 11.996, 13.532], [9.487, 12.748, 3.585], [11.352, 6.848, 5.801], [4.655, 6.132, 2.566], [1.024, 10.583, 2.183], [13.68, 6.103, 7.058], [5.804, 2.977, 8.643], [9.346, 5.394, 11.117], [3.382, 5.163, 11.536], [3.669, 8.138, 0.008], [8.4, 1.516, 1.779], [13.347, 5.473, 10.653], [4.318, 13.84, 8.398], [11.851, 4.001, 4.134], [6.701, 6.819, 9.423], [10.001, 12.26, 9.873], [2.862, 9.623, 11.979], [2.451, 13.469, 11.268], [8.539, 13.011, 13.34], [13.292, 0.1, 4.431], [4.687, 9.992, 7.941], [3.33, 5.754, 6.653], [7.391, 6.404, 6.761], [10.52, 0.926, 6.615], [8.5, 0.359, 9.597], [1.385, 11.42, 4.864], [8.385, 2.22, 5.407], [13.605, 3.313, 6.204], [11.37, 2.123, 12.928], [8.294, 9.611, 5.489], [7.091, 2.644, 12.027], [8.694, 6.12, 3.431], [1.599, 3.326, 3.297], [7.572, 9.573, 1.127], [0.708, 6.966, 0.274], [4.004, 1.276, 0.631], [6.284, 4.569, 13.902], [11.87, 11.235, 6.508], [7.113, 10.674, 9.135], [5.817, 3.882, 3.853], [5.198, 0.635, 4.463]]}}, "structure_relaxed_by_dft": {"cubic_cell_side_angstrom": 14.252, "positions_angstrom": {"As": [[3.825, 2.865, 7.176], [8.931, 11.791, 5.994], [2.657, 8.883, 5.784], [2.687, 3.637, 0.986], [3.014, 13.563, 1.923], [11.869, 11.681, 3.31]], "Ga": [[6.747, 13.347, 9.442], [3.605, 10.205, 2.014], [1.09, 5.592, 12.74], [6.106, 2.356, 1.285], [7.566, 3.529, 7.14], [10.485, 8.701, 7.066], [12.719, 8.305, 10.471], [9.152, 8.528, 3.25], [9.177, 1.609, 13.156], [2.908, 5.328, 4.129], [11.294, 8.621, 14.229], [11.455, 4.86, 12.196]], "Te": [[5.49, 12.524, 5.293], [5.748, 13.609, 11.865], [12.041, 12.485, 0.789], [13.96, 9.154, 8.301], [11.935, 6.062, 0.335], [13.05, 0.684, 9.898], [3.091, 2.783, 11.232], [1.769, 2.783, 8.836], [0.92, 7.139, 4.501], [4.594, 8.949, 4.077], [12.584, 12.557, 11.281], [10.169, 8.178, 9.761], [9.896, 3.134, 8.377], [0.022, 13.674, 7.703], [11.687, 9.068, 2.638], [5.185, 12.169, 1.406], [8.909, 9.236, 13.39], [13.801, 0.221, 1.311], [13.089, 9.7, 12.641], [4.097, 8.12, 9.337], [12.025, 2.107, 2.291], [1.21, 11.451, 8.782], [0.456, 3.366, 13.96], [9.13, 5.337, 0.781], [1.742, 12.386, 12.801], [9.445, 12.525, 3.514], [11.212, 6.185, 6.897], [5.213, 5.808, 2.921], [1.158, 10.911, 2.534], [0.698, 5.827, 7.052], [5.725, 2.994, 8.962], [9.18, 5.439, 10.95], [3.398, 5.555, 11.552], [3.537, 8.432, 14.2], [8.286, 1.055, 1.349], [13.506, 5.729, 10.756], [5.672, 0.25, 7.343], [11.864, 4.818, 4.512], [6.6, 7.066, 9.04], [9.818, 11.945, 10.896], [3.125, 10.095, 11.949], [3.098, 13.77, 10.795], [8.661, 13.274, 13.26], [12.369, 0.945, 4.79], [4.625, 10.513, 7.871], [3.635, 5.553, 6.716], [6.829, 6.006, 6.456], [10.284, 0.786, 6.803], [9.222, 0.215, 9.658], [1.404, 11.144, 5.3], [8.04, 2.277, 4.877], [13.753, 3.218, 6.077], [11.613, 2.298, 12.677], [8.228, 9.228, 5.665], [7.428, 3.273, 12.05], [9.082, 5.886, 3.471], [1.718, 3.11, 3.389], [7.404, 9.258, 1.451], [1.075, 7.283, 0.538], [3.884, 1.368, 0.252], [6.215, 4.678, 0.054], [11.39, 11.131, 6.842], [7.192, 10.816, 8.931], [5.541, 3.034, 3.813], [3.564, 0.125, 4.37]]}}, "run_times": ["a learned potential's quench at 0.5 K/ps in LAMMPS, 4 melts to a run, 4 runs (400 atoms): 3,844 to 3,892 s each on 4 vCPUs (Intel Xeon).", "a learned potential's quench of 6 small cells in LAMMPS (78 atoms): 267 s on 4 vCPUs (AMD EPYC).", "r²SCAN-D3 relaxation, 6 runs (77 to 83 atoms): 457 to 760 s each on 16 vCPUs (AMD EPYC, Intel Xeon).", "r²SCAN-D3 single point, 6 runs (77 to 83 atoms): 12 to 41 s each on 16 vCPUs (AMD EPYC, Intel Xeon).", "HSE06 single point, 6 runs (77 to 83 atoms): 31 to 64 s each on 16 vCPUs (AMD EPYC, Intel Xeon)."]}